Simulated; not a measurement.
{"series": "Mn clusters on monolayer MoSe₂", "what_changes": "the number of atoms", "about": "These values are gathered from the members' own records, and the series may have further members that aren't given here. A pair of members is compared in the methods that have both. The methods disagree on it if two put it in opposite orders, each by more than any stated margin, and it's otherwise too close to tell if one is within that margin. Signs are counted likewise. A percentage is null where the mean size is within the margin. Agreement between methods doesn't show that they're right.", "quantities": [{"quantity": "heaped less flat, for the whole cluster (positive if flat is lower), in eV", "methods_and_checks": ["Slab DFT in our DFT code, on the lowest flat and heaped clusters that a search with learned potentials and DFT found. Each semilocal method relaxed those, and any hybrid's or VASP's values are single points. A positive binding is a gain. One that breaks or much stretches a bond of the slab counts as reacted, and is used only where no other was found, or where most clusters react. A cluster is heaped if an atom sits on top of others, or stands over 1.2 Å above one and clearly further from the slab, so an upright one counts. Any other is called flat, and can be tilted, puckered or even three-dimensional. Either may be a saddle. This method missed our own marks against measurements. In r²SCAN+rVV10, dimers' binding on metals had a median error of 47% (0.09 eV; always guessing the measured median gives 34%), too strong in 6 of 14, with the right sign in 10 of 11 changes over 0.1 eV. Lone atoms' binding, nearly all on metals, had a median error of 26% (0.53 eV; always guessing the measured median gives 15%), too strong in 21 of 26, with the right sign in 48 of 62 changes over 0.1 eV. Whether the flat cluster of six is the lower gave the observed wetting in 50 of 59 pairs, and wrongly said 'wets' in 9 and 'does not wet' in 0, while guessing that metals alone are wetted gets 50. No nitride, silica or passivated face was among these. The search can miss a form's lowest cluster, and the slab, its mesh or a sheet's cell can be too small. A search of twice the effort from another seed, on 25 random pairs whose surface mostly stays intact, ended over 0.1 eV lower for 8 of 129 structures and as much higher for 1 (by at most 1.2 eV, or 11% of that one's binding against free atoms). It found 6 forms that the first hadn't, and missed 3. With a denser mesh (and a metal one layer thicker) or a wider sheet, the binding per atom of 12 clusters of four against free atoms moved by at most 0.09 eV (2%). Heaped less flat moved by at most 0.11 eV (10% of its mean size), but for one case whose new search missed the lowest heap, by 2.0 eV."], "members": [{"member": "2 atoms", "note": "A reacted structure lies 2.3 eV lower in r²SCAN+rVV10. Its own record lists doubts.", "r²SCAN+rVV10": 0.67, "PBEsol": 0.22, "rev-vdW-DF2": 0.16, "HSE06+D3(BJ)": 1.11}, {"member": "3 atoms", "note": "A reacted structure lies 2.0 eV lower in r²SCAN+rVV10. Its own record lists doubts.", "r²SCAN+rVV10": 0.1, "PBEsol": -0.3, "rev-vdW-DF2": -0.35}, {"member": "4 atoms", "note": "Its own record lists doubts.", "r²SCAN+rVV10": -0.16, "PBEsol": -0.5, "rev-vdW-DF2": -0.39, "HSE06+D3(BJ)": -0.13}, {"member": "5 atoms", "note": "A reacted structure lies 2.1 eV lower in r²SCAN+rVV10. Its own record lists doubts.", "r²SCAN+rVV10": -0.4, "PBEsol": -1.07, "rev-vdW-DF2": -0.96}, {"member": "6 atoms", "note": "Its flat form's atoms differ in height by 0.9 Å, so that form isn't a level layer. Its own record lists doubts.", "r²SCAN+rVV10": -0.64, "PBEsol": -1.14, "rev-vdW-DF2": -0.99, "HSE06+D3(BJ)": -0.3}], "agreement": {"margin": 0.05, "all methods": {"on_each_member's_sign": {"agree": 4, "disagree": 1}, "on_each_pair's_order": {"agree": 8, "disagree": 0, "too_close_to_tell": 2}}, "PBEsol against r²SCAN+rVV10": {"on_each_member's_sign": {"agree": 4, "disagree": 1}, "on_each_pair's_order": {"agree": 10, "disagree": 0}, "mean_difference": -0.472, "mean_absolute_difference_as_percent_of_the_mean_size": 119.8, "mean_absolute_difference_in_changes_between_members_as_percent_of_their_mean_size": 24.4}, "rev-vdW-DF2 against r²SCAN+rVV10": {"on_each_member's_sign": {"agree": 4, "disagree": 1}, "on_each_pair's_order": {"agree": 8, "disagree": 0, "too_close_to_tell": 2}, "mean_difference": -0.42, "mean_absolute_difference_as_percent_of_the_mean_size": 106.6, "mean_absolute_difference_in_changes_between_members_as_percent_of_their_mean_size": 26.3}, "HSE06+D3(BJ) against r²SCAN+rVV10": {"on_each_member's_sign": {"agree": 3, "disagree": 0}, "on_each_pair's_order": {"agree": 3, "disagree": 0}, "mean_difference": 0.27, "mean_absolute_difference_as_percent_of_the_mean_size": 55.1, "mean_absolute_difference_in_changes_between_members_as_percent_of_their_mean_size": 31.3}}}, {"quantity": "binding of the last atom, against a lone adatom, in eV", "methods_and_checks": ["Slab DFT in our DFT code, on the lowest flat and heaped clusters that a search with learned potentials and DFT found. Each semilocal method relaxed those, and any hybrid's or VASP's values are single points. A positive binding is a gain. One that breaks or much stretches a bond of the slab counts as reacted, and is used only where no other was found, or where most clusters react. A cluster is heaped if an atom sits on top of others, or stands over 1.2 Å above one and clearly further from the slab, so an upright one counts. Any other is called flat, and can be tilted, puckered or even three-dimensional. Either may be a saddle. This method missed our own marks against measurements. In r²SCAN+rVV10, dimers' binding on metals had a median error of 47% (0.09 eV; always guessing the measured median gives 34%), too strong in 6 of 14, with the right sign in 10 of 11 changes over 0.1 eV. Lone atoms' binding, nearly all on metals, had a median error of 26% (0.53 eV; always guessing the measured median gives 15%), too strong in 21 of 26, with the right sign in 48 of 62 changes over 0.1 eV. Whether the flat cluster of six is the lower gave the observed wetting in 50 of 59 pairs, and wrongly said 'wets' in 9 and 'does not wet' in 0, while guessing that metals alone are wetted gets 50. No nitride, silica or passivated face was among these. The search can miss a form's lowest cluster, and the slab, its mesh or a sheet's cell can be too small. A search of twice the effort from another seed, on 25 random pairs whose surface mostly stays intact, ended over 0.1 eV lower for 8 of 129 structures and as much higher for 1 (by at most 1.2 eV, or 11% of that one's binding against free atoms). It found 6 forms that the first hadn't, and missed 3. With a denser mesh (and a metal one layer thicker) or a wider sheet, the binding per atom of 12 clusters of four against free atoms moved by at most 0.09 eV (2%). Heaped less flat moved by at most 0.11 eV (10% of its mean size), but for one case whose new search missed the lowest heap, by 2.0 eV."], "members": [{"member": "2 atoms", "note": "A reacted structure lies 2.3 eV lower in r²SCAN+rVV10. Its own record lists doubts.", "r²SCAN+rVV10": 0.61, "HSE06+D3(BJ)": 0.49}, {"member": "3 atoms", "note": "A reacted structure lies 2.0 eV lower in r²SCAN+rVV10. Its own record lists doubts.", "r²SCAN+rVV10": 1.15}, {"member": "4 atoms", "note": "Its own record lists doubts.", "r²SCAN+rVV10": 1.11}, {"member": "5 atoms", "note": "A reacted structure lies 2.1 eV lower in r²SCAN+rVV10. Its own record lists doubts.", "r²SCAN+rVV10": 1.16}, {"member": "6 atoms", "note": "Its flat form's atoms differ in height by 0.9 Å, so that form isn't a level layer. Its own record lists doubts.", "r²SCAN+rVV10": 1.32}]}]}